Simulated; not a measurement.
{"material": "P-4m2 HgCdTe₂(100) [zincblende (110)] on R-3c Al₂O₃(01-12)", "family": "junctions of semiconductors and insulators", "design": {"substrate": "Al2O3", "film": "HgCdTe2", "fit": 1}, "method": "One abrupt interface between two stoichiometric slabs in vacuum, at 0 K, with the film strained to the substrate. Indices are on the axes of each space group's standard setting. Each crystal was relaxed beforehand in r²SCAN+rVV10 in VASP. The learned potential PET-MAD ranked its faces and endings, and with D3 chose the arrangement, and but for magnetic metals and some other magnets set the film's thinning and inner displacements and each slab's far face, which DFT holds as they are. r²SCAN+rVV10 in our DFT code (PAW, 480 eV, dipole correction) relaxed up to 6 Å on each side of the interface, and the same atoms of each slab alone, for up to three pairs of endings. The values are those of the pair with the highest work of separation less the cost of its two cuts, which is the potential's less what the bare slabs gain in DFT. Band edges are those of the unstrained bulk crystals in HSE06, plus any spin–orbit shift from r²SCAN in VASP, lined up by the atoms' potentials in each slab's middle, and followed to the interface along any field there.", "check_against_measurements": {"summary": "The valence offsets were compared with published measurements on 103 pairs, whatever face was measured, and the conduction offsets on 40, many of them derived from measured gaps. They were 0.91 and 0.93 eV off (root mean square). Half of the valence offsets were within 0.38 eV, but 19 missed by over 1 eV, and the worst by 3.9 eV. Sorted afterwards, those with a face that is said to be made neutral by a partly filled plane, or with a warning of a field, did no better than predicting no change, and those with a gap of over 6 eV were about 1.2 eV off. The work and the dipole are unchecked. About a fifth of the library was added after this comparison: most of its magnets, ordered alloys and semimetals, every crystal of over 24 atoms, and those with Pr, Nd or a noble gas.", "properties": {"valence offset": {"bar": "missed, with a mean error in a change of 0.92 eV, against a bar of 0.35 and 1.76 for predicting no change", "least_change_taken_as_resolved": "0.95 eV"}, "conduction offset": {"bar": "missed, with a mean error in a change of 0.70 eV, against a bar of 0.35 and 1.42 for predicting no change", "least_change_taken_as_resolved": "0.95 eV"}}}, "known_limit": "Our DFT code often warns that a k-mesh, which is shifted off Γ, lacks the crystal's symmetry. For 107 bulk crystals with that warning, the HSE06 gaps were within 0.1 eV of VASP's. Its effect on the slabs is untested.", "warnings": ["Spin–orbit coupling may close or invert HgCdTe₂'s gap, which these edges don't allow for, so they may be out by a few tenths of an eV.", "Under this face, HgCdTe₂'s ordered cell has planes with unlike shares of Hg and Cd, where a random alloy's are alike. So its bare levels and the values belong to this ordering and ending, and needn't be the alloy's.", "HgCdTe₂ is a small ordered cell, which stands for a crystal whose mixed atoms are usually disordered. Its gap and band edges may differ from a random one's by a few tenths of an eV.", "Nothing tests how far the two crystals would react in time, or whether this interface could be grown. Other faces, endings or oxygen contents can give very different values."], "substrate": {"formula": "Al2O3", "space_group": "R-3c", "lattice_lengths_A": [4.749, 4.749, 12.952], "face": "(01-12)", "cells_in_the_ending": 1, "outer_planes_before_relaxing": "O₂, Al₂ at 0.4 Å, O₂ at 1.1 Å, Al₂ at 1.8 Å", "on_the_relaxed_bare_face": "each element's outermost atom lies at a depth of 0.0 Å for O and 0.4 Å for Al", "hse06_gap_eV": 8.2, "r2scan_rvv10_gap_without_spin_orbit_coupling_eV": 7.18, "spin_orbit_coupling_included": false, "bare_ionisation_energy_eV": 8.26, "bare_electron_affinity_eV": 0.06}, "film": {"formula": "HgCdTe2", "space_group": "P-4m2", "lattice_lengths_A": [4.609, 4.609, 6.555], "face": "(100)", "cells_in_the_ending": 1, "outer_planes_before_relaxing": "CdTe, HgTe at 2.3 Å", "on_the_relaxed_bare_face": "each element's outermost atom lies at a depth of 0.0 Å for Te, 0.8 Å for Cd and 2.3 Å for Hg", "note": "The lattice lengths are the unstrained crystal's, and the bare levels the strained film's.", "hse06_gap_eV": 0.43, "r2scan_rvv10_gap_without_spin_orbit_coupling_eV": 0.29, "spin_orbit_coupling_included": true, "bare_ionisation_energy_eV": 5.15, "bare_electron_affinity_eV": 4.71}, "fit": "3 cells of HgCdTe₂(100) on 4 of Al₂O₃(01-12), with [010] along [2-1-10], in 97.2 Å² and 260 atoms; the film is strained by +4.0% and +3.0% in the plane and −3.1% along its normal", "values": {"valence_offset_eV": 3.18, "conduction_offset_eV": -4.58, "work_of_separation_J_per_m2": 0.53, "shortest_distance_across_A": 2.39, "interface_dipole_eV": 0.06, "alignment": "straddling (type I), with the lower conduction edge in HgCdTe₂ and the higher valence edge in HgCdTe₂"}, "standard_errors": {}, "definitions": {"valence_offset_eV": "The film's valence edge less the substrate's.", "conduction_offset_eV": "The film's conduction edge less the substrate's.", "work_of_separation_J_per_m2": "The energy to part the interface into two relaxed slabs, with the film still strained.", "shortest_distance_across_A": "The shortest distance between an atom of the substrate and one of the film.", "interface_dipole_eV": "How far joining raises the film's levels against the substrate's, from where a common vacuum level puts them."}, "search": ["the learned potential PET-MAD, with D3's dispersion, relaxed 32 placings of 2 pairs of endings, and has a work of separation of 0.52 J/m² for this one", "Al₂O₃ ends, before relaxing and in one cell of its face, in O₂, Al₂ at 0.4 Å, O₂ at 1.1 Å, Al₂ at 1.8 Å", "HgCdTe₂ ends, before relaxing and in one cell of its face, in CdTe, HgTe at 2.3 Å", "HgCdTe₂'s indices are on its ordered cell's axes, and its (100) is the (110) face of its parent zincblende"], "other_endings": ["in the same DFT with HgCdTe₂ ending in HgTe, CdTe at 2.3 Å, which ranks 0.11 J/m² behind: valence offset +2.59 eV, conduction offset −5.17 eV, dipole −0.44 eV and work of separation 0.42 J/m², with a bare ionisation energy of 5.23 eV for HgCdTe₂ and Hg–O nearest across (its joined cell's furthest atom, of Hg, moved 0.71 Å)"], "bonding": "shortest distance across 2.39 Å (Cd–O, the film's atom first); contacts within 1.17 times their covalent radii and 0.7 Å of both atoms' shortest: Cd–O 3.1 per nm² at 2.39–2.44 Å, Te–Al 3.1 per nm² at 2.85–2.93 Å", "structure": {"cell_A": [[4.749, 0.0, 0.0], [0.0, 20.458, 0.0], [0.0, 0.0, 51.84]], "symbols": "O O Al Al O O Al Al O O O O Al Al O O Al Al O O O O Al Al O O Al Al O O O O Al Al O O Al Al O O O O Al Al O O Al Al O O O O Al Al O O Al Al O O O O Al Al O O Al Al O O O O Al Al O O Al Al O O O O Al Al O O Al Al O O O O Al Al O O Al Al O O O O Al Al O O Al Al O O O O Al Al O O Al Al O O O O Al Al O O Al Al O O O O Al Al O O Al Al O O O O Al Al O O Al Al O O O O Al Al O O Al Al O O O O Al Al O O Al Al O O O O Al Al O O Al Al O O O O Al Al O O Al Al O O O O Al Al O O Al Al O O Hg Te Cd Te Hg Te Cd Te Hg Te Cd Te Hg Te Cd Te Hg Te Cd Te Hg Te Cd Te Hg Te Cd Te Hg Te Cd Te Hg Te Cd Te Hg Te Cd Te Hg Te Cd Te Hg Te Cd Te Hg Te Cd Te Hg Te Cd Te Hg Te Cd Te", "substrate_atoms": 200, "positions_from_the_learned_potential_A": [[3.14, 1.02, 6.74], [3.98, 3.57, 6.74], [4.61, 0.12, 7.14], [2.51, 2.68, 7.14], [1.44, 4.15, 7.65], [0.93, 1.6, 7.65], [2.36, 0.47, 8.43], [0.02, 3.03, 8.43], [4.01, 4.85, 8.88], [3.11, 2.29, 8.87], [0.74, 3.12, 10.15], [1.64, 0.56, 10.15], [2.38, 2.35, 10.54], [4.75, 4.91, 10.54], [3.83, 1.23, 11.25], [3.29, 3.79, 11.25], [0.0, 2.68, 11.95], [2.37, 0.12, 11.95], [1.65, 1.91, 12.31], [0.73, 4.47, 12.31], [3.1, 0.21, 13.65], [4.02, 2.76, 13.65], [4.75, 4.55, 14.01], [2.37, 2.0, 14.01], [1.45, 3.44, 14.72], [0.92, 0.88, 14.72], [2.37, 4.88, 15.43], [0.0, 2.32, 15.43], [4.02, 4.11, 15.78], [3.1, 1.56, 15.78], [0.73, 2.41, 17.13], [1.65, 4.97, 17.13], [2.37, 1.64, 17.48], [4.75, 4.2, 17.48], [3.84, 0.53, 18.17], [3.3, 3.09, 18.18], [0.01, 1.97, 18.9], [2.38, 4.53, 18.9], [1.66, 1.21, 19.27], [0.74, 3.76, 19.28], [3.13, 4.57, 20.57], [4.04, 2.06, 20.59], [0.03, 3.82, 21.0], [2.39, 1.3, 21.0], [1.44, 2.73, 21.78], [0.96, 0.14, 21.69], [2.49, 4.22, 22.28], [4.7, 1.58, 22.4], [3.91, 3.27, 22.82], [3.15, 0.73, 22.64], [3.14, 6.13, 6.74], [3.98, 8.69, 6.74], [4.61, 5.24, 7.14], [2.51, 7.79, 7.14], [1.44, 9.27, 7.65], [0.93, 6.71, 7.65], [2.36, 5.59, 8.43], [0.02, 8.15, 8.43], [4.01, 9.96, 8.88], [3.11, 7.41, 8.87], [0.74, 8.23, 10.15], [1.64, 5.68, 10.15], [2.38, 7.46, 10.54], [4.75, 10.02, 10.54], [3.83, 6.35, 11.25], [3.29, 8.91, 11.25], [0.0, 7.79, 11.95], [2.37, 5.23, 11.95], [1.65, 7.02, 12.31], [0.73, 9.58, 12.31], [3.1, 5.32, 13.65], [4.02, 7.88, 13.65], [4.75, 9.67, 14.01], [2.37, 7.11, 14.01], [1.45, 8.55, 14.72], [0.92, 6.0, 14.72], [2.37, 10.0, 15.43], [0.0, 7.44, 15.43], [4.02, 9.23, 15.78], [3.1, 6.67, 15.78], [0.73, 7.53, 17.13], [1.65, 10.08, 17.13], [2.37, 6.76, 17.48], [4.75, 9.32, 17.48], [3.83, 5.64, 18.18], [3.29, 8.2, 18.17], [0.0, 7.08, 18.9], [2.37, 9.64, 18.87], [1.65, 6.31, 19.28], [0.72, 8.88, 19.26], [3.09, 9.71, 20.53], [4.03, 7.16, 20.58], [4.73, 8.94, 20.98], [2.38, 6.42, 21.01], [1.43, 7.86, 21.71], [0.93, 5.26, 21.78], [2.43, 9.33, 22.23], [4.68, 6.75, 22.42], [3.92, 8.46, 22.7], [3.15, 5.87, 22.68], [3.14, 11.25, 6.74], [3.98, 13.8, 6.74], [4.61, 10.35, 7.14], [2.51, 12.91, 7.14], [1.44, 14.38, 7.65], [0.93, 11.83, 7.65], [2.36, 10.7, 8.43], [0.02, 13.26, 8.43], [4.01, 15.08, 8.88], [3.11, 12.52, 8.87], [0.74, 13.35, 10.15], [1.64, 10.79, 10.15], [2.38, 12.58, 10.54], [4.75, 15.13, 10.54], [3.83, 11.46, 11.25], [3.29, 14.02, 11.25], [0.0, 12.9, 11.95], [2.37, 10.35, 11.95], [1.65, 12.14, 12.31], [0.73, 14.69, 12.31], [3.1, 10.43, 13.65], [4.02, 12.99, 13.65], [4.75, 14.78, 14.01], [2.37, 12.22, 14.01], [1.45, 13.67, 14.72], [0.92, 11.11, 14.72], [2.37, 15.11, 15.43], [0.0, 12.55, 15.43], [4.02, 14.34, 15.78], [3.1, 11.79, 15.78], [0.73, 12.64, 17.13], [1.65, 15.2, 17.13], [2.37, 11.87, 17.48], [4.75, 14.43, 17.48], [3.82, 10.76, 18.16], [3.29, 13.32, 18.17], [4.74, 12.2, 18.88], [2.37, 14.76, 18.9], [1.63, 11.43, 19.26], [0.72, 13.99, 19.28], [3.08, 14.84, 20.59], [3.99, 12.25, 20.53], [4.73, 14.09, 21.01], [2.34, 11.54, 20.98], [1.4, 12.93, 21.73], [0.9, 10.39, 21.75], [2.42, 14.39, 22.43], [4.6, 11.87, 22.26], [3.96, 13.52, 22.66], [3.12, 10.97, 22.68], [3.14, 16.36, 6.74], [3.98, 18.92, 6.74], [4.61, 15.47, 7.14], [2.51, 18.02, 7.14], [1.44, 19.5, 7.65], [0.93, 16.94, 7.65], [2.36, 15.82, 8.43], [0.02, 18.38, 8.43], [4.01, 20.19, 8.88], [3.11, 17.64, 8.87], [0.74, 18.46, 10.15], [1.64, 15.91, 10.15], [2.38, 17.69, 10.54], [4.75, 20.25, 10.54], [3.83, 16.58, 11.25], [3.29, 19.13, 11.25], [0.0, 18.02, 11.95], [2.37, 15.46, 11.95], [1.65, 17.25, 12.31], [0.73, 19.81, 12.31], [3.1, 15.55, 13.65], [4.02, 18.11, 13.65], [4.75, 19.9, 14.01], [2.37, 17.34, 14.01], [1.45, 18.78, 14.72], [0.92, 16.22, 14.72], [2.37, 20.22, 15.43], [0.0, 17.67, 15.43], [4.02, 19.46, 15.78], [3.1, 16.9, 15.78], [0.73, 17.75, 17.13], [1.65, 20.31, 17.13], [2.37, 16.99, 17.48], [4.75, 19.54, 17.48], [3.83, 15.87, 18.17], [3.3, 18.43, 18.16], [0.0, 17.31, 18.88], [2.38, 19.87, 18.88], [1.64, 16.55, 19.27], [0.74, 19.09, 19.26], [3.13, 19.92, 20.53], [4.01, 17.36, 20.54], [0.02, 19.2, 20.97], [2.37, 16.6, 20.99], [1.47, 18.04, 21.76], [0.94, 15.53, 21.75], [2.5, 19.53, 22.26], [4.66, 17.01, 22.24], [4.0, 18.65, 22.66], [3.2, 16.1, 22.76], [1.16, 19.07, 44.37], [3.53, 4.16, 45.1], [3.52, 2.52, 42.8], [1.14, 0.9, 42.74], [1.15, 19.53, 40.51], [3.52, 4.25, 40.51], [3.52, 2.49, 38.28], [1.14, 0.87, 38.28], [1.15, 19.53, 36.05], [3.52, 4.25, 36.05], [3.52, 2.49, 33.81], [1.14, 0.87, 33.81], [1.15, 19.53, 31.58], [3.52, 4.25, 31.58], [3.52, 2.49, 29.35], [1.14, 0.87, 29.35], [1.03, 19.55, 27.11], [3.51, 4.3, 27.19], [3.37, 2.52, 25.04], [0.99, 1.06, 25.0], [1.16, 5.43, 44.37], [3.53, 10.98, 45.1], [3.52, 9.33, 42.8], [1.14, 7.72, 42.74], [1.15, 5.89, 40.51], [3.52, 11.07, 40.51], [3.52, 9.31, 38.28], [1.14, 7.69, 38.28], [1.15, 5.89, 36.05], [3.52, 11.07, 36.05], [3.52, 9.31, 33.81], [1.14, 7.69, 33.81], [1.15, 5.89, 31.58], [3.52, 11.07, 31.58], [3.52, 9.31, 29.35], [1.14, 7.69, 29.35], [1.14, 5.8, 27.27], [3.56, 10.98, 27.02], [3.64, 8.87, 25.11], [1.2, 7.36, 24.94], [1.16, 12.25, 44.37], [3.53, 17.8, 45.1], [3.52, 16.15, 42.8], [1.14, 14.54, 42.74], [1.15, 12.71, 40.51], [3.52, 17.89, 40.51], [3.52, 16.13, 38.28], [1.14, 14.51, 38.28], [1.15, 12.71, 36.05], [3.52, 17.89, 36.05], [3.52, 16.13, 33.81], [1.14, 14.51, 33.81], [1.15, 12.71, 31.58], [3.52, 17.89, 31.58], [3.52, 16.13, 29.35], [1.14, 14.51, 29.35], [1.2, 12.61, 27.17], [3.45, 17.95, 27.08], [3.57, 15.95, 25.13], [1.23, 14.46, 24.99]], "relaxed_positions_A": [[3.14, 1.02, 6.74], [3.98, 3.57, 6.74], [4.61, 0.12, 7.14], [2.51, 2.68, 7.14], [1.44, 4.15, 7.65], [0.93, 1.6, 7.65], [2.36, 0.47, 8.43], [0.02, 3.03, 8.43], [4.01, 4.85, 8.88], [3.11, 2.29, 8.87], [0.74, 3.12, 10.15], [1.64, 0.56, 10.15], [2.38, 2.35, 10.54], [4.75, 4.91, 10.54], [3.83, 1.23, 11.25], [3.29, 3.79, 11.25], [0.0, 2.68, 11.95], [2.37, 0.12, 11.95], [1.65, 1.91, 12.31], [0.73, 4.47, 12.31], [3.1, 0.21, 13.65], [4.02, 2.76, 13.65], [4.75, 4.55, 14.01], [2.37, 2.0, 14.01], [1.45, 3.44, 14.72], [0.92, 0.88, 14.72], [2.37, 4.88, 15.43], [0.0, 2.32, 15.43], [4.02, 4.11, 15.78], [3.1, 1.56, 15.78], [0.73, 2.41, 17.13], [1.65, 4.97, 17.13], [2.37, 1.64, 17.48], [4.75, 4.2, 17.48], [3.84, 0.53, 18.18], [3.3, 3.09, 18.18], [0.01, 1.97, 18.9], [2.38, 4.53, 18.89], [1.66, 1.21, 19.27], [0.74, 3.76, 19.28], [3.13, 4.57, 20.57], [4.04, 2.05, 20.59], [0.03, 3.82, 21.0], [2.39, 1.29, 21.0], [1.44, 2.73, 21.78], [0.96, 0.15, 21.69], [2.49, 4.22, 22.28], [4.7, 1.58, 22.38], [3.92, 3.28, 22.81], [3.16, 0.74, 22.64], [3.14, 6.13, 6.74], [3.98, 8.69, 6.74], [4.61, 5.24, 7.14], [2.51, 7.79, 7.14], [1.44, 9.27, 7.65], [0.93, 6.71, 7.65], [2.36, 5.59, 8.43], [0.02, 8.15, 8.43], [4.01, 9.96, 8.88], [3.11, 7.41, 8.87], [0.74, 8.23, 10.15], [1.64, 5.68, 10.15], [2.38, 7.46, 10.54], [4.75, 10.02, 10.54], [3.83, 6.35, 11.25], [3.29, 8.91, 11.25], [0.0, 7.79, 11.95], [2.37, 5.23, 11.95], [1.65, 7.02, 12.31], [0.73, 9.58, 12.31], [3.1, 5.32, 13.65], [4.02, 7.88, 13.65], [4.75, 9.67, 14.01], [2.37, 7.11, 14.01], [1.45, 8.55, 14.72], [0.92, 6.0, 14.72], [2.37, 10.0, 15.43], [0.0, 7.44, 15.43], [4.02, 9.23, 15.78], [3.1, 6.67, 15.78], [0.73, 7.53, 17.13], [1.65, 10.08, 17.13], [2.37, 6.76, 17.48], [4.75, 9.32, 17.48], [3.83, 5.64, 18.18], [3.29, 8.2, 18.18], [0.0, 7.08, 18.9], [2.37, 9.64, 18.88], [1.65, 6.31, 19.29], [0.72, 8.87, 19.26], [3.09, 9.7, 20.54], [4.02, 7.15, 20.58], [4.73, 8.94, 20.98], [2.38, 6.41, 21.01], [1.42, 7.85, 21.71], [0.93, 5.26, 21.78], [2.43, 9.33, 22.24], [4.67, 6.75, 22.41], [3.92, 8.46, 22.7], [3.15, 5.87, 22.68], [3.14, 11.25, 6.74], [3.98, 13.8, 6.74], [4.61, 10.35, 7.14], [2.51, 12.91, 7.14], [1.44, 14.38, 7.65], [0.93, 11.83, 7.65], [2.36, 10.7, 8.43], [0.02, 13.26, 8.43], [4.01, 15.08, 8.88], [3.11, 12.52, 8.87], [0.74, 13.35, 10.15], [1.64, 10.79, 10.15], [2.38, 12.58, 10.54], [4.75, 15.13, 10.54], [3.83, 11.46, 11.25], [3.29, 14.02, 11.25], [0.0, 12.9, 11.95], [2.37, 10.35, 11.95], [1.65, 12.14, 12.31], [0.73, 14.69, 12.31], [3.1, 10.43, 13.65], [4.02, 12.99, 13.65], [4.75, 14.78, 14.01], [2.37, 12.22, 14.01], [1.45, 13.67, 14.72], [0.92, 11.11, 14.72], [2.37, 15.11, 15.43], [0.0, 12.55, 15.43], [4.02, 14.34, 15.78], [3.1, 11.79, 15.78], [0.73, 12.64, 17.13], [1.65, 15.2, 17.13], [2.37, 11.87, 17.48], [4.75, 14.43, 17.48], [3.82, 10.76, 18.17], [3.29, 13.32, 18.18], [4.74, 12.2, 18.89], [2.37, 14.75, 18.9], [1.63, 11.43, 19.27], [0.72, 13.99, 19.28], [3.08, 14.83, 20.59], [3.99, 12.25, 20.54], [4.73, 14.08, 21.01], [2.34, 11.53, 20.98], [1.41, 12.94, 21.73], [0.89, 10.38, 21.76], [2.42, 14.39, 22.41], [4.59, 11.87, 22.27], [3.95, 13.52, 22.66], [3.11, 10.97, 22.7], [3.14, 16.36, 6.74], [3.98, 18.92, 6.74], [4.61, 15.47, 7.14], [2.51, 18.02, 7.14], [1.44, 19.5, 7.65], [0.93, 16.94, 7.65], [2.36, 15.82, 8.43], [0.02, 18.38, 8.43], [4.01, 20.19, 8.88], [3.11, 17.64, 8.87], [0.74, 18.46, 10.15], [1.64, 15.91, 10.15], [2.38, 17.69, 10.54], [4.75, 20.25, 10.54], [3.83, 16.58, 11.25], [3.29, 19.13, 11.25], [0.0, 18.02, 11.95], [2.37, 15.46, 11.95], [1.65, 17.25, 12.31], [0.73, 19.81, 12.31], [3.1, 15.55, 13.65], [4.02, 18.11, 13.65], [4.75, 19.9, 14.01], [2.37, 17.34, 14.01], [1.45, 18.78, 14.72], [0.92, 16.22, 14.72], [2.37, 20.22, 15.43], [0.0, 17.67, 15.43], [4.02, 19.46, 15.78], [3.1, 16.9, 15.78], [0.73, 17.75, 17.13], [1.65, 20.31, 17.13], [2.37, 16.99, 17.48], [4.75, 19.54, 17.48], [3.83, 15.87, 18.18], [3.3, 18.43, 18.17], [0.0, 17.31, 18.88], [2.38, 19.87, 18.88], [1.64, 16.54, 19.27], [0.74, 19.09, 19.27], [3.13, 19.92, 20.53], [4.02, 17.36, 20.55], [0.02, 19.2, 20.98], [2.37, 16.6, 20.99], [1.47, 18.05, 21.76], [0.94, 15.52, 21.75], [2.51, 19.54, 22.28], [4.66, 17.01, 22.25], [4.0, 18.66, 22.68], [3.2, 16.1, 22.77], [1.17, 19.08, 44.36], [3.54, 4.17, 45.1], [3.53, 2.53, 42.79], [1.15, 0.91, 42.74], [1.16, 19.54, 40.51], [3.53, 4.26, 40.51], [3.53, 2.5, 38.27], [1.15, 0.88, 38.28], [1.16, 19.54, 36.04], [3.53, 4.26, 36.04], [3.53, 2.5, 33.81], [1.15, 0.88, 33.81], [1.16, 19.54, 31.58], [3.53, 4.26, 31.58], [3.53, 2.5, 29.34], [1.15, 0.88, 29.34], [1.04, 19.55, 27.13], [3.51, 4.3, 27.16], [3.37, 2.49, 25.02], [0.99, 1.03, 25.01], [1.17, 5.44, 44.36], [3.54, 10.99, 45.1], [3.53, 9.35, 42.79], [1.15, 7.73, 42.74], [1.16, 5.9, 40.51], [3.53, 11.08, 40.51], [3.53, 9.32, 38.27], [1.15, 7.7, 38.28], [1.16, 5.9, 36.04], [3.53, 11.08, 36.04], [3.53, 9.32, 33.81], [1.15, 7.7, 33.81], [1.16, 5.9, 31.58], [3.53, 11.08, 31.58], [3.53, 9.32, 29.34], [1.15, 7.7, 29.34], [1.13, 5.8, 27.28], [3.57, 11.0, 27.01], [3.68, 8.89, 25.09], [1.24, 7.39, 24.95], [1.17, 12.26, 44.36], [3.54, 17.81, 45.1], [3.53, 16.17, 42.79], [1.15, 14.55, 42.74], [1.16, 12.72, 40.51], [3.53, 17.9, 40.51], [3.53, 16.14, 38.27], [1.15, 14.52, 38.28], [1.16, 12.72, 36.04], [3.53, 17.9, 36.04], [3.53, 16.14, 33.81], [1.15, 14.52, 33.81], [1.16, 12.72, 31.58], [3.53, 17.9, 31.58], [3.53, 16.14, 29.34], [1.15, 14.52, 29.34], [1.21, 12.61, 27.18], [3.46, 17.95, 27.07], [3.56, 15.93, 25.12], [1.23, 14.45, 25.01]], "largest_force_eV_per_A": 0.059}, "run_times": ["structure search with the learned potential PET-MAD and D3 (260 atoms): 1,023 s on 16 vCPUs (AMD EPYC).", "r²SCAN+rVV10 potentials and edges of a bulk crystal in our DFT code, 2 runs (4 to 10 atoms): 4 to 8 s each on 16 vCPUs (AMD EPYC).", "HSE06 band edges of a bulk crystal in our DFT code, 2 runs (4 to 10 atoms): 8 to 20 s each on 16 vCPUs (AMD EPYC, Intel Xeon).", "r²SCAN+rVV10 relaxation of a slab in our DFT code, 5 runs (60 to 260 atoms): 95 to 3,528 s each on 16 vCPUs (AMD EPYC, Intel Xeon).", "r²SCAN+rVV10 single point of a slab in our DFT code, 2 runs (260 atoms): 292 to 331 s each on 60 vCPUs (AMD EPYC).", "r²SCAN+rVV10 single point of a slab in our DFT code, 3 runs (60 to 200 atoms): 84 to 145 s each on 16 vCPUs (AMD EPYC)."]}